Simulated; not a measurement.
{"property": "migration barrier, by several methods", "host": "GaP", "host_structure": "zinc-blende", "defect": "interstitial Cr", "charge": 1, "unpaired_electrons": 5, "definition": "The highest point of the lowest path that was found on which the guest can travel without end in at least one direction, counted from the defect's lowest form (a form is a relaxed local minimum), at a fixed charge and spin. As for diffusion in equilibrium, the path needn't pass through that form, though a guest that starts there has to get out of it first. The guest may take a host atom's site while that atom stays beside it (within 3.3 Å for the lowest form, unless the path has a lower one, and about 4.7 Å on the way, or 0.3 Å more in the larger cell). It leaves out the energy to form the defect, and any trapping at others. That path is r²SCAN's, for travel in all three dimensions. A rough first look in r²SCAN tried the charges +3, +2, +1 and 0. This one was taken as the lowest of those over part of the gap. It needn't be the stable one at a given Fermi level.", "in_every_method": "The structures are r²SCAN's, in fixed supercells on the host's r²SCAN lattice, and the other methods' values are at those. A method shares the doubts of those that it builds on. There is no zero-point, thermal or spin–orbit term, and the two functionals have no added dispersion term. The number of unpaired electrons is held. A charged cell has a uniform background, and no correction, which would nearly cancel in a barrier.", "check_against_measurements": "The measured barriers were of guests and vacancies, mostly in silicon, all under 2.1 eV, and none of a halogen. RPA+ and CCSD(T) came no nearer than r²SCAN. The search can miss a lower form or path, which no later method would mend, and a measured barrier can include trapping or be along a harder direction.", "methods": [{"method": "r²SCAN", "program": "dft", "how": "Plane-wave PAW DFT, on the host's r²SCAN lattice, with the supercell fixed and all atoms free. Forms were relaxed from many starts and joined by climbing-image elastic bands, in r²SCAN at 420 eV, in 64 sites with 2×2×2 k-points. The search then went on from its low forms and hops in 216 sites with one mean-value k-point. In all it took 44 relaxations and 10 bands in r²SCAN. r²SCAN's barrier is from single points on the deciding structures, at 520 eV with 2×2×2 k-points. Those runs were made earlier, and aren't among the times below.", "known_error": "It missed 20 measured barriers in covalent semiconductors by 0.11 eV on average (at worst 0.75 too low).", "barrier_eV": 0.74}, {"method": "HSE06", "program": "dft", "how": "r²SCAN's value, plus the change from r²SCAN to HSE06 in self-consistent single points, in 64 sites at 520 eV with 2×2×2 k-points.", "known_error": "It missed 20 measured barriers in covalent semiconductors by 0.14 eV on average (at worst 0.76 too low).", "barrier_eV": 0.75}, {"method": "RPA+ on r²SCAN's orbitals", "program": "dft", "how": "r²SCAN's value, plus the change from r²SCAN to exact exchange with random-phase correlation and a local short-range correction, evaluated once on r²SCAN's orbitals. That is for the whole cell of 64 sites at 500 eV, without the cores' correlation, at the one k-point (½, ½, 0).", "known_error": "It missed 19 measured barriers in covalent semiconductors by 0.11 eV on average (at worst 0.78 too low). Another k-point moved its change by up to 0.24 eV in a test with a small gap, and by 0.03 or less in four others.", "barrier_eV": 0.75, "each_run_with_its_scf": ["23.3 minutes on 32 vCPUs, with 23 GiB", "23.2 minutes on 32 vCPUs, with 23 GiB"]}, {"method": "RPA+ on HSE06's orbitals", "program": "dft", "how": "HSE06's value, plus the change from HSE06 to exact exchange with random-phase correlation and a local short-range correction, evaluated once on HSE06's orbitals. That is for the whole cell of 64 sites at 500 eV, without the cores' correlation, at the one k-point (½, ½, 0).", "known_error": "It missed 20 measured barriers in covalent semiconductors by 0.11 eV on average (at worst 0.77 too low). Other k-points moved its change by up to 0.05 eV in five hops in Si and Ge.", "barrier_eV": 0.75, "each_run_with_its_scf": ["33.7 minutes on 32 vCPUs, with 33 GiB", "32.8 minutes on 32 vCPUs, with 32 GiB"]}, {"method": "CCSD(T) embedded in RPA+", "program": "dft", "how": "The value in RPA+ on HSE06's orbitals, plus the change when coupled cluster with singles, doubles and perturbative triples replaces it for a region around the defect, in the same cell and at the same k-point. It keeps about 8 to 11 virtual natural orbitals for each occupied one, with an MP2 correction for more. The rest of the crystal stays in RPA+.", "known_error": "It missed 20 measured barriers in covalent semiconductors by 0.11 eV on average (at worst 0.73 too low). A larger region or more virtual orbitals moved it by up to 0.03 eV in five simple closed-shell hops.", "why_null": "It wasn't run, since a region of whole shells, with all the nearest neighbours of the atoms that change, would have over about 33 occupied orbitals, the limit that was set for these machines' memory.", "barrier_eV": null}], "structures": {"about": "r²SCAN's places in the smaller cell, in Å, of the atoms near the change, at the minimum and then at the saddle, where like atoms are paired by nearness. The saddle needn't lie beside the minimum, so the arrows needn't show a single hop, and an atom's periodic image may be nearer to the guest than the place that is shown.", "unit_cell_ang": [[5.451, 0.0, 0.0], [0.0, 5.451, 0.0], [0.0, 0.0, 5.451]], "supercell_ang": [[0.0, 0.0, 10.902], [10.902, 0.0, 0.0], [0.0, 10.902, 0.0]], "atoms": ["Cr 0.00 0.00 0.00 → -0.70 0.71 0.70", "P -1.40 -1.40 1.40 → -1.40 -1.45 1.39", "P 1.41 1.40 1.40 → 1.46 1.40 1.39", "P -1.40 1.40 -1.41 → -1.40 1.40 -1.46", "P 1.41 -1.40 -1.41 → 1.34 -1.34 -1.34", "Ga 0.00 0.00 2.79 → 0.08 -0.08 2.93", "Ga -2.80 0.00 -0.01 → -2.93 -0.08 -0.08", "Ga 0.00 2.80 -0.01 → 0.08 2.94 -0.08", "Ga 0.01 -2.80 0.00 → 0.00 -2.75 0.00", "Ga 2.80 0.00 0.00 → 2.75 0.00 0.00", "Ga 0.00 0.00 -2.80 → 0.00 0.00 -2.76"]}, "run_times": ["r²SCAN single point, in the DFT code, 2 runs (65 atoms): 35 to 47 s each on 16 vCPUs (AMD EPYC).", "HSE06 single point, in the DFT code, 2 runs (65 atoms): 253 to 288 s each on 16 vCPUs (AMD EPYC).", "RPA+ single point on r²SCAN's orbitals, in the DFT code, 2 runs (65 atoms): 1,392 to 1,399 s each on 32 vCPUs (AMD EPYC).", "RPA+ single point on HSE06's orbitals, in the DFT code, 2 runs (65 atoms): 1,969 to 2,023 s each on 32 vCPUs (AMD EPYC)."]}